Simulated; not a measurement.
{"title": "Ordered monolayers of R–SiMe₂(NMe₂) (R = biphenyl-4-yl) on hydroxylated α-Al₂O₃(0001), with 15.3 bridging OH per nm²", "method": "Plane-wave PAW DFT in VASP 6.6.1, at 0 K with no vibrations. rev-vdW-DF2 relaxed the structures, and r²SCAN+rVV10, optB88-vdW and BEEF-vdW are single points on those. The three vdW-DFs use VASP's recommended PAW datasets at 500 eV, and r²SCAN+rVV10 harder ones at 600 eV. The single points have real-space projectors, a dipole correction and on a metal a finer mesh of k-points than the relaxations. Smearing is Gaussian, of 0.15 eV on a metal and otherwise 0.03, and energies are extrapolated to none. At each density, rigid molecules with extended chains were packed from random starts, the learned potential PET-MAD-S with D3 relaxed and varied the best of those, and DFT relaxed the lowest few. The free molecule is the lowest of up to four conformers, with its chain extended.", "known_errors": "This kind of calculation missed our marks against measured monolayers, each of which was compared at its measured density, or else at the one with the lowest energy per molecule. For 33 layers the change of work function was off by 0.5 to 0.6 eV (69 to 87%, by the functional), mostly too negative, which is about as poor as guessing one value. Only 8 of those were measured from a clean face, and there rev-vdW-DF2 was off by 0.4 eV (56%). The tilts of 22 were off by 23° (109%), mostly too large. The thicknesses of 13 were off by 18%, and the densities of 18 by 19%, both mostly too small. The energies are unchecked. A second, harder search of 55 random layers found a packing over 0.1 eV lower for 3 of them, by up to 0.3 eV (16%). It moved their changes of work function, which depend strongly on the packing, by about 0.14 eV (12%) on average, and by up to 1.6 eV. Finer k-points moved 16 layers' energies by at most 0.02 eV (0.3% on average). The layer is a perfect crystal with at most three molecules in its cell, on a flat face. So small a cell can space the heads unevenly, which overstates a layer's crowding. A real layer has disordered chains, domains and pinholes, and may rebuild the face, as thiolates do on Cu, Ag and Au by binding adatoms. The search started from the stated form of the head, with acidic protons free to move, so another form may be lower. No barrier to forming the layer, or to its falling apart, was calculated. The energies leave out the entropy that a gas loses on binding, and any solvent, so they don't by themselves say which density forms. ", "face": {"name": "hydroxylated α-Al₂O₃(0001), with 15.3 bridging OH per nm²", "made": "The slab was cut from the bulk crystal, with 4 Al–O₃–Al layers, of which the lowest is held. Each outer Al was replaced by three H. Its back is bare and relaxed. It keeps the lattice constants of r²SCAN+rVV10, and was relaxed again in each layer's own cell."}, "molecule": {"formula": "C₁₆H₂₁NSi", "smiles": "CN(C)[Si](C)(C)c1ccc(cc1)c1ccccc1", "R": "biphenyl-4-yl"}, "equation": "O–H* + R–SiMe₂(NMe₂) → O–SiMe₂R* + HNMe₂", "notation": "* marks what is on the face, and a negative energy is downhill from the clean face and the gas. A tilt is from the face's normal, and the thickness runs from the clean face's highest atom to each molecule's highest, both other than H, and is averaged over the cell's molecules. The change of work function is that of the vacuum level over the face, against that under the slab. It leaves out band bending.", "layers": [{"molecules_per_nm²": 3.41, "area_per_molecule_Å²": 29.3, "molecules_in_the_cell": 2, "k_points": "3×3", "energy_of_the_equation_per_molecule_eV": {"rev-vdW-DF2": 0.17, "r²SCAN+rVV10": 0.33, "optB88-vdW": -0.24, "BEEF-vdW": 0.05}, "energy_per_area_in_rev-vdW-DF2_eV_per_nm²": 0.6, "change_of_work_function_eV": {"rev-vdW-DF2": 0.71, "r²SCAN+rVV10": 0.75, "optB88-vdW": 0.71, "BEEF-vdW": 0.75}, "tilt_of_each_tail_degrees": [15, 42], "thickness_Å": 11.3, "each_molecule's_bonds_to_the_face_Å": ["Si–O 1.66", "Si–O 1.66"], "packings_relaxed_with_the_potential": 80, "notes_on_the_results": {"doubts": ["One of the face's O has moved by 2.9 Å under the layer, and the values include that change of the face."]}}, {"molecules_per_nm²": 2.56, "area_per_molecule_Å²": 39.1, "molecules_in_the_cell": 2, "k_points": "2×2", "energy_of_the_equation_per_molecule_eV": {"rev-vdW-DF2": -0.66, "r²SCAN+rVV10": -0.76, "optB88-vdW": -1.04, "BEEF-vdW": -0.18}, "energy_per_area_in_rev-vdW-DF2_eV_per_nm²": -1.7, "change_of_work_function_eV": {"rev-vdW-DF2": 0.35, "r²SCAN+rVV10": 0.39, "optB88-vdW": 0.36, "BEEF-vdW": 0.39}, "tilt_of_each_tail_degrees": [52, 43], "thickness_Å": 7.9, "each_molecule's_bonds_to_the_face_Å": ["Si–O 1.68", "Si–O 1.67"], "packings_relaxed_with_the_potential": 80, "DFT's_other_packings_above_it_eV_per_molecule": [0.05, 0.08]}, {"molecules_per_nm²": 2.04, "area_per_molecule_Å²": 48.9, "molecules_in_the_cell": 2, "k_points": "2×2", "energy_of_the_equation_per_molecule_eV": {"rev-vdW-DF2": -0.88, "r²SCAN+rVV10": -0.98, "optB88-vdW": -1.25, "BEEF-vdW": -0.5}, "energy_per_area_in_rev-vdW-DF2_eV_per_nm²": -1.8, "change_of_work_function_eV": {"rev-vdW-DF2": 0.47, "r²SCAN+rVV10": 0.52, "optB88-vdW": 0.48, "BEEF-vdW": 0.51}, "tilt_of_each_tail_degrees": [56, 51], "thickness_Å": 7.0, "each_molecule's_bonds_to_the_face_Å": ["Si–O 1.68", "Si–O 1.67"], "packings_relaxed_with_the_potential": 80, "DFT's_other_packings_above_it_eV_per_molecule": [0.0, 0.03]}], "between_the_densities": {"molecules_per_nm²_with_the_lowest_energy_per_molecule": {"rev-vdW-DF2": 2.04, "r²SCAN+rVV10": 2.04, "optB88-vdW": 2.04, "BEEF-vdW": 2.04}, "one_density_is_within_0.05_eV_of_the_lowest_in_every_method": true, "energy_of_each_added_molecule_eV": {"from 2.04 to 2.56 per nm²": {"rev-vdW-DF2": 0.2, "r²SCAN+rVV10": 0.1, "optB88-vdW": -0.2, "BEEF-vdW": 1.1}, "from 2.56 to 3.41 per nm²": {"rev-vdW-DF2": 2.7, "r²SCAN+rVV10": 3.6, "optB88-vdW": 2.2, "BEEF-vdW": 0.8}}, "note": "An added molecule's energy is a small difference between two layers, which magnifies their errors several times."}, "structure_of_one_layer": {"molecules_per_nm²": 2.04, "cell_Å": [[-9.881, 7.779, 0.0], [-2.695, -7.779, 0.0], [0.0, 0.0, 42.0]], "atoms_Å": ["Al -8.08 -1.56 1.00 held", "O -1.57 0.59 1.14 held", "O -4.21 -0.10 1.14 held", "O -6.79 -0.49 1.14 held", "Al -7.19 1.04 2.00 held", "Al -5.39 -1.04 2.30", "O -7.47 2.50 3.30", "O -8.30 0.07 3.30", "O -5.79 0.57 3.30", "Al -4.48 1.56 4.18", "Al -7.17 1.05 4.64", "O -8.68 1.69 5.52", "O -6.95 -0.59 5.49", "O -5.90 2.06 5.54", "Al -5.36 -1.02 6.43", "Al -8.03 -1.53 6.77", "O -5.66 0.48 7.65", "H -5.35 0.18 8.53", "O -2.97 1.10 7.58", "H -2.78 1.25 8.52", "O -3.08 -6.27 7.67", "H -2.34 -5.62 7.67", "Al -8.98 3.11 1.00 held", "O -5.17 -2.52 1.14 held", "O -7.81 -3.21 1.14 held", "O -7.68 4.18 1.14 held", "Al -8.08 5.71 2.00 held", "Al -6.29 3.63 2.30", "O -11.06 -0.63 3.30", "O -9.20 4.73 3.30", "O -6.69 5.22 3.30", "Al -8.08 -1.55 4.18", "Al -8.07 5.70 4.64", "O -9.60 6.33 5.50", "O -7.87 4.08 5.54", "O -9.47 -1.06 5.49", "Al -6.30 3.68 6.51", "Al -9.01 3.14 6.78", "O -6.45 5.17 7.70", "H -7.26 5.72 7.80", "O -6.50 -2.02 7.62", "H -6.38 -1.86 8.57", "O -3.96 -1.53 7.63", "H -3.16 -0.94 7.62", "Al -3.59 -3.11 1.00 held", "O -9.66 -0.97 1.14 held", "O -9.60 6.12 1.14 held", "O -2.29 -2.04 1.14 held", "Al -2.69 -0.52 2.00 held", "Al -0.90 -2.59 2.30", "O -2.97 0.94 3.29", "O -3.82 -1.49 3.30", "O -1.29 -1.00 3.29", "Al -9.88 7.77 4.17", "Al -2.70 -0.52 4.63", "O -4.22 0.14 5.48", "O -2.50 -2.15 5.47", "O -1.38 0.46 5.49", "Al -0.94 -2.61 6.38", "Al -3.65 -3.12 6.81", "O -1.19 -1.10 7.64", "H -0.90 -1.39 8.53", "O -11.03 -0.55 7.67", "H -10.92 -0.21 8.58", "O -8.47 0.01 7.65", "H -7.69 0.61 7.70", "Al -4.49 1.56 1.00 held", "O -10.56 3.70 1.14 held", "O -3.32 -4.77 1.14 held", "O -5.89 -5.15 1.14 held", "Al -6.29 -3.63 2.00 held", "Al -4.49 -5.70 2.30", "O -6.57 -2.18 3.30", "O -4.71 3.18 3.30", "O -4.89 -4.11 3.30", "Al -3.60 -3.11 4.19", "Al -6.29 -3.63 4.65", "O -7.81 -2.98 5.50", "O -3.36 2.53 5.51", "O -4.99 -2.64 5.53", "Al -4.48 -5.74 6.46", "Al -4.51 1.61 6.76", "O -4.66 -4.19 7.95", "O -2.06 -3.60 7.53", "H -1.80 -3.49 8.45", "O -9.51 4.64 7.66", "H -8.89 5.38 7.82", "Al -2.69 -7.78 1.00 held", "O -6.07 2.15 1.14 held", "O -8.71 1.45 1.14 held", "O -11.28 1.07 1.14 held", "Al -1.80 -5.19 2.00 held", "Al -9.88 0.52 2.30", "O -2.09 -3.74 3.30", "O -2.91 -6.16 3.31", "O -10.28 2.10 3.30", "Al -8.99 3.11 4.18", "Al -1.81 -5.20 4.64", "O -3.35 -4.56 5.53", "O -11.45 0.94 5.51", "O -10.37 3.58 5.48", "Al -9.85 0.52 6.41", "Al -2.70 -7.79 6.77", "O -10.16 1.97 7.64", "H -9.77 1.69 8.49", "O -7.53 2.82 7.85", "O -4.89 3.15 7.63", "H -6.87 -3.95 7.68", "Si -7.48 3.06 9.51", "C -8.55 1.74 10.36", "C -5.80 2.78 10.26", "C -8.09 4.69 10.28", "C -7.23 5.72 10.70", "C -7.70 6.79 11.47", "C -9.05 6.91 11.84", "C -9.92 5.91 11.38", "C -9.44 4.82 10.65", "C -9.53 8.02 12.70", "C -8.79 9.20 12.86", "C -9.24 10.24 13.67", "C -10.46 10.13 14.35", "C -11.20 8.95 14.23", "C -10.74 7.91 13.42", "H -8.31 1.81 11.43", "H -9.64 1.87 10.28", "H -8.29 0.73 10.01", "H -5.10 3.57 10.00", "H -5.40 1.82 9.91", "H -5.93 2.74 11.36", "H -6.17 5.68 10.44", "H -6.98 7.54 11.80", "H -10.99 5.96 11.61", "H -10.15 4.05 10.35", "H -7.85 9.33 12.32", "H -8.64 11.15 13.76", "H -10.82 10.94 14.98", "H -12.14 8.84 14.77", "H -11.33 7.00 13.36", "Si -4.49 -4.29 9.61", "C -5.02 -5.94 10.38", "C -2.74 -4.12 10.27", "C -5.32 -2.91 10.64", "C -4.83 -1.59 10.58", "C -5.22 -0.62 11.50", "C -6.12 -0.90 12.53", "C -6.58 -2.23 12.63", "C -6.17 -3.20 11.72", "C -6.56 0.16 13.46", "C -5.71 1.24 13.78", "C -6.14 2.28 14.59", "C -7.44 2.28 15.11", "C -8.29 1.21 14.82", "C -7.86 0.16 14.01", "H -4.84 -5.84 11.46", "H -6.08 -6.22 10.26", "H -4.37 -6.76 10.03", "H -2.34 -3.10 10.13", "H -2.05 -4.88 9.88", "H -2.81 -4.27 11.37", "H -4.13 -1.32 9.78", "H -4.82 0.40 11.40", "H -7.26 -2.51 13.45", "H -6.53 -4.22 11.87", "H -4.69 1.25 13.39", "H -5.46 3.10 14.83", "H -7.79 3.10 15.74", "H -9.31 1.20 15.21", "H -8.54 -0.66 13.77"]}, "run_times": ["rev-vdW-DF2 relaxation of a molecule in VASP, with the learned potential PET-MAD-S choosing the steps, 2 runs (39 atoms): 600 to 675 s each on 32 vCPUs (AMD EPYC).", "single points of a molecule in VASP, in rev-vdW-DF2, optB88-vdW, BEEF-vdW (39 atoms): 456 s on 32 vCPUs (Intel Xeon).", "single points of a molecule in VASP, in r²SCAN+rVV10 (39 atoms): 665 s on 32 vCPUs (AMD EPYC).", "rev-vdW-DF2 relaxation of a molecule in VASP, with the learned potential PET-MAD-S choosing the steps (10 atoms): 458 s on 8 vCPUs (AMD EPYC).", "single points of a molecule in VASP, in rev-vdW-DF2, optB88-vdW, BEEF-vdW (10 atoms): 708 s on 8 vCPUs (AMD EPYC).", "single points of a molecule in VASP, in r²SCAN+rVV10 (10 atoms): 599 s on 8 vCPUs (AMD EPYC).", "search over packings with the learned potential PET-MAD-S and D3, 3 runs (124 to 168 atoms): 1,334 to 1,597 s each on 32 vCPUs (AMD EPYC).", "rev-vdW-DF2 relaxation in VASP, with the learned potential PET-MAD-S choosing the steps, 13 runs (66 to 168 atoms): 666 to 2,060 s each on 32 vCPUs (AMD EPYC, Intel Xeon).", "single points in VASP, in rev-vdW-DF2, optB88-vdW, BEEF-vdW, 6 runs (66 to 168 atoms): 814 to 2,324 s each on 32 vCPUs (AMD EPYC).", "single points in VASP, in r²SCAN+rVV10, 6 runs (66 to 168 atoms): 854 to 3,231 s each on 32 vCPUs (AMD EPYC, Intel Xeon).", "single points in VASP, in rev-vdW-DF2, with spin, 3 runs (124 to 168 atoms): 836 to 949 s each on 32 vCPUs (AMD EPYC)."]}